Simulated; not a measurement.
{"material": "amorphous Si₅₁La₄₁Al₈ oxynitride with 9% N", "family": "silicate, aluminate and oxynitride glasses", "design": {"Al": 8, "Mg": 0, "Sr": 0, "La": 41, "Y": 0, "Sc": 0, "Ta": 0, "Ti": 0, "nitrogen": 9}, "nominal_atomic_percent": {"Si": 19.03, "La": 15.3, "Al": 2.99, "O": 57.04, "N": 5.64}, "method": "One small cell of this glass, which a learned potential quenched from the melt. r²SCAN in the DFT code relaxed the atoms without spin, in a cell whose volume the potential had set, and HSE06 was run on the result. A gap lies between a cell's highest filled and lowest empty levels at Γ, so tail and defect states count. The formation energy is from the elements' crystals and O₂ and N₂ molecules, with no correction. The quench is many orders of magnitude faster than any real melt's, and the glass has no hydrogen or pores, so a deposited film may be denser or lighter. This composition may crystallise, unmix or lose nitrogen when it is really melted.", "check_against_measurements": "None of these values has been checked against measurements.", "atoms_in_the_cell": {"Al": 2, "La": 12, "N": 4, "O": 45, "Si": 15}, "shows_crystalline_order": false, "formation_energy_ev_per_atom": -3.106, "r2scan_gap_ev": 3.433, "hse06_gap_ev": 4.456, "relaxation": {"converged": true, "steps": 8, "energy_change_ev": -0.175, "largest_force_left_ev_per_angstrom": 0.03}, "structure_from_the_learned_potential": {"cubic_cell_side_angstrom": 10.416, "positions_angstrom": {"Al": [[1.782, 7.383, 7.723], [0.884, 4.268, 8.674]], "La": [[1.497, 6.161, 0.634], [5.925, 9.542, 3.071], [2.113, 8.326, 4.399], [8.377, 2.195, 7.981], [7.745, 4.927, 4.194], [9.581, 0.31, 2.223], [8.1, 6.739, 0.576], [5.049, 3.051, 2.241], [2.633, 1.094, 9.865], [4.775, 7.811, 9.717], [4.389, 3.71, 8.087], [5.362, 7.48, 6.039]], "N": [[5.377, 6.076, 8.277], [1.315, 2.514, 5.597], [8.797, 2.772, 5.473], [5.802, 9.332, 7.623]], "O": [[5.656, 5.219, 2.85], [8.947, 6.491, 2.947], [4.418, 1.313, 7.443], [4.947, 2.361, 10.186], [3.727, 6.145, 1.192], [8.237, 8.835, 2.107], [10.08, 8.784, 3.919], [2.16, 8.285, 9.345], [10.349, 4.475, 10.179], [6.521, 2.83, 4.083], [7.369, 7.971, 4.407], [5.813, 7.541, 1.522], [2.857, 1.789, 1.692], [3.389, 9.891, 2.954], [6.242, 1.028, 1.548], [1.151, 10.025, 0.798], [10.282, 7.829, 0.044], [2.192, 3.18, 9.049], [3.747, 3.929, 5.941], [0.389, 10.103, 8.806], [10.205, 0.408, 6.307], [2.404, 4.158, 3.716], [7.913, 0.614, 3.889], [3.54, 1.924, 4.118], [0.3, 8.163, 7.092], [1.328, 6.387, 3.003], [2.202, 10.167, 5.831], [1.605, 5.837, 8.521], [2.979, 7.447, 6.475], [4.609, 10.184, 10.289], [8.518, 9.767, 7.8], [6.785, 1.219, 6.283], [6.83, 3.786, 8.03], [8.186, 4.296, 1.408], [8.129, 5.94, 8.849], [6.975, 0.665, 9.373], [0.064, 4.78, 4.837], [4.327, 7.356, 3.679], [0.28, 4.084, 2.234], [7.143, 5.754, 6.283], [7.115, 8.496, 9.785], [10.214, 3.781, 7.405], [5.077, 9.91, 5.246], [1.184, 0.736, 3.696], [9.612, 2.109, 0.673]], "Si": [[5.377, 0.279, 6.646], [7.525, 1.814, 4.888], [0.976, 4.9, 3.468], [9.608, 3.674, 1.02], [2.791, 3.152, 4.957], [6.936, 5.454, 7.907], [8.722, 8.021, 3.482], [10.287, 3.432, 5.8], [2.735, 0.921, 3.034], [4.823, 6.532, 2.361], [1.134, 0.826, 5.425], [10.086, 9.599, 7.399], [7.113, 9.56, 8.608], [5.719, 0.94, 0.017], [0.816, 9.033, 10.009]]}}, "structure_relaxed_by_dft": {"cubic_cell_side_angstrom": 10.416, "positions_angstrom": {"Al": [[1.768, 7.365, 7.725], [0.853, 4.276, 8.692]], "La": [[1.441, 6.177, 0.704], [5.946, 9.51, 3.058], [2.145, 8.353, 4.442], [8.327, 2.218, 7.938], [7.75, 4.998, 4.149], [9.609, 0.294, 2.279], [8.073, 6.708, 0.511], [5.051, 3.056, 2.245], [2.627, 1.106, 9.883], [4.722, 7.834, 9.676], [4.362, 3.71, 8.069], [5.388, 7.434, 6.039]], "N": [[5.398, 6.078, 8.283], [1.345, 2.523, 5.638], [8.794, 2.788, 5.439], [5.786, 9.342, 7.613]], "O": [[5.652, 5.225, 2.809], [9.02, 6.489, 2.839], [4.415, 1.33, 7.398], [4.939, 2.382, 10.206], [3.681, 6.136, 1.202], [8.24, 8.86, 2.109], [10.096, 8.743, 3.916], [2.15, 8.299, 9.322], [10.32, 4.493, 10.196], [6.529, 2.845, 4.046], [7.399, 7.83, 4.356], [5.802, 7.506, 1.471], [2.82, 1.81, 1.719], [3.395, 9.903, 2.954], [6.242, 1.041, 1.554], [1.177, 9.984, 0.809], [10.259, 7.828, 0.014], [2.141, 3.153, 9.026], [3.778, 3.969, 5.909], [0.372, 10.127, 8.819], [10.211, 0.41, 6.309], [2.391, 4.143, 3.726], [7.89, 0.595, 3.891], [3.544, 1.914, 4.145], [0.309, 8.177, 7.09], [1.385, 6.415, 3.07], [2.245, 10.188, 5.94], [1.612, 5.831, 8.556], [2.976, 7.421, 6.488], [4.601, 10.207, 10.291], [8.509, 9.74, 7.79], [6.781, 1.239, 6.256], [6.795, 3.76, 8.032], [8.175, 4.286, 1.429], [8.166, 5.865, 8.821], [6.97, 0.681, 9.373], [0.076, 4.791, 4.863], [4.339, 7.364, 3.655], [0.29, 4.177, 2.236], [7.135, 5.717, 6.276], [7.092, 8.493, 9.765], [10.194, 3.773, 7.405], [5.091, 9.91, 5.214], [1.196, 0.719, 3.761], [9.67, 2.113, 0.763]], "Si": [[5.362, 0.278, 6.617], [7.513, 1.82, 4.855], [0.991, 4.933, 3.501], [9.608, 3.683, 1.05], [2.817, 3.161, 4.967], [6.939, 5.434, 7.896], [8.751, 7.985, 3.435], [10.294, 3.425, 5.802], [2.731, 0.923, 3.06], [4.809, 6.534, 2.339], [1.182, 0.828, 5.493], [10.083, 9.604, 7.403], [7.096, 9.567, 8.603], [5.713, 0.958, 0.027], [0.808, 9.032, 9.997]]}}, "run_times": ["a learned potential's quench at 7 K/ps in LAMMPS, 4 melts to a run, 4 runs (399 to 402 atoms): 3,292 to 3,603 s each on 4 vCPUs (AMD EPYC).", "a learned potential's quench of 6 small cells in LAMMPS (78 atoms): 180 s on 4 vCPUs (AMD EPYC).", "r²SCAN relaxation, 6 runs (78 to 83 atoms): 38 to 142 s each on 16 vCPUs (Intel Xeon).", "r²SCAN single point, 6 runs (78 to 83 atoms): 6 to 15 s each on 16 vCPUs (AMD EPYC, Intel Xeon).", "HSE06 single point, 6 runs (78 to 83 atoms): 23 to 36 s each on 16 vCPUs (Intel Xeon)."]}